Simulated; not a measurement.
{"reaction": "Rh(MeCp)(chd) + Cl → Rh(cyclo[CH2CHCHCHCHCH])(MeCp) + HCl", "what": "Abstraction in the gas: Cl takes H from C.", "abbreviations": {"MeCp": "methylcyclopentadienyl, C6H7", "chd": "1,3-cyclohexadiene, C6H8"}, "about": "One reaction of two uncharged molecules in the gas. The first is a precursor for atomic layer or chemical vapour deposition, a fragment of one or the product of its earlier exchanges, and the other a co-reactant, etchant, by-product or radical that it may meet. Such reactions run where doses overlap, and are only analogues of those on a surface. The reaction was listed by rule, so the same pair may react faster in another way, and its molecules may never have been made. Each is taken as a monomer, though some, such as BH3 and many of Al's, dimerise. Formulas show which atoms are joined, and no multiple bonds.", "method": {"program": "PySCF 2.15.1, in Gaussian basis sets with density fitting. Elements beyond Kr have scalar-relativistic core potentials, and lighter ones no relativity.", "search": "The learned potential OrbMol-v2 searched each molecule's shapes, conformers and spins. It sought the path from random guesses with the bonds half made, and by drawing the free molecules together, and followed each saddle down on both sides. Isomers of one complex are taken to interconvert freely.", "structures": "The lowest few forms of each molecule and the lowest path's saddles were relaxed in ωB97X-D3(BJ), in def2-TZVP with def2-SVP on C and H. So were that path's intermediates, and the reactants' complex and the deepest one where the potential binds them by over 34 kJ/mol, in one whole spin. That functional also gave the harmonic vibrations (by finite differences), the dipoles, the Mayer bond orders and the Hirshfeld charges, whose free atoms are spherical, spin-restricted Hartree–Fock ones.", "energies": "Single points on those structures in def2-TZVPD, with no counterpoise correction. ωB97M-V is the main method, and each molecule has the spin that is lowest in it. Open shells are unrestricted, and so is a singlet saddle, pair's complex or molecule with a partly filled d shell, where ωB97X-D3(BJ) finds that lower. Those states were tested for stability only in that functional, from which the others start. The d⁰ molecules of Cr, Ru and Os were tested too, unless a doubt says otherwise, but are taken as open shells only where all four functionals prefer that by 8 kJ/mol or more, since exact exchange favours it. Other singlet molecules are restricted and untested. r²SCAN has no exact exchange, and usually puts barriers too low. Spin–orbit coupling is left out, but for the levels of free O, OH and halogen atoms, which are from separate first-order PBE0 runs in our DFT code.", "thermal_terms": "Ideal gases at 1 bar, of rigid rotors with unscaled harmonic vibrations, each in one conformer. The entropy of modes under about 100 cm⁻¹ is damped by Grimme's formula. All the methods share these terms.", "rates": "Transition-state theory from the free reactants over each saddle, with Eckart's tunnelling. That is in series with their meeting, as hard spheres 5 Å across, and with the products' parting, by detailed balance with such a meeting (or for a single product, with its falling apart at kT/h). They're forward rates, in the limit of high pressure, with any complex in a steady state. An error of 10 kJ/mol changes one eightfold at 300 °C. The shared entropies' error can be tenfold too, and isn't in the spread."}, "known_errors": ["Against measurements on small molecules, ωB97M-V missed three of our five marks. Its reaction enthalpies are off by 7 kJ/mol on average (8%) in 27 cases with no transition metal, which passed, and by 20 (24%) in 14 with one, which missed. Its 16 rates of abstraction are off threefold on average, which passed. Its 12 other rates are off twentyfold, and their changes between like cases by 106%, which missed. The worst are its only two of transition metals: Ti(NMe2)4 with NH3 is ten million times too slow, for no known reason, and Fe(CO)4 with H2, which changes spin, 20,000 times too fast. Its 20 activation energies are off by 7 kJ/mol (42%), which missed. In that order CCSD(T), which lacks that Ti case, is off by 6%, 16%, elevenfold, eightfold and 21%. Four more cases have no calculated rate. Nearly all the rates are of silanes and germanes, and none is of Mo, W, Ru, Rh or Ir, nor of an exchange between centres, a silylation, an addition to an oxo or a transfer of O.", "In 47 random cases with a rate, most of them small, a separate search from other random starts gave one over ten times higher in 1 (2%), by 300,000 times, and over ten times lower in 2.", "DFT refines only the potential's lowest saddle for a stage, unless that fails. "], "molecules": {"Rh(MeCp)(chd)": {"spin": "singlet", "reacting_bonds": ["C–H 1.11 Å, order 0.94"], "charges_e": ["Rh +0.33", "C -0.08"], "dipole_D": 0.48, "symmetry_number": 1}, "Cl": {"spin": "doublet", "dipole_D": 0.0, "symmetry_number": 1}, "Rh(cyclo[CH2CHCHCHCHCH])(MeCp)": {"spin": "doublet", "charges_e": ["Rh +0.30"], "dipole_D": 0.51, "symmetry_number": 1}, "HCl": {"spin": "singlet", "reacting_bonds": ["Cl–H 1.28 Å, order 0.99"], "charges_e": ["Cl -0.13"], "dipole_D": 1.26, "symmetry_number": 1}}, "reaction_enthalpy_at_298_K_kJ_mol": {"ωB97M-V": -93.0, "PW6B95-D3(BJ)": -95.4, "PBE0-D3(BJ)": -87.3, "r²SCAN-D4": -93.6, "range": "8.1 kJ/mol, 9% of their mean size", "signs": "agree"}, "of_which_zero_point_kJ_mol": -17.7, "reaction_entropy_at_298_K_J_mol_K": 36.3, "ωB97M-V_reaction_free_energy_at_1_bar_kJ_mol": {"100 °C": -106.4, "200 °C": -110.1, "300 °C": -113.8, "400 °C": -117.4}, "paths": [{"whole_spin": "doublet", "tries": 208, "path": "The lowest found. A lower one may exist.", "stages": [{"saddle_between": "the reactants' complex and the products' complex, by descents on the potential, whose saddle is like this one", "imaginary_mode_cm-1": "803i", "enthalpy_over_the_free_reactants_at_298_K_kJ_mol": {"ωB97M-V": -68.1, "PW6B95-D3(BJ)": -85.3, "PBE0-D3(BJ)": -91.0, "r²SCAN-D4": -108.4, "range": "40.3 kJ/mol, 46% of their mean size", "signs": "agree"}, "of_which_zero_point_kJ_mol": -14.4, "entropy_at_298_K_J_mol_K": -126.4, "parting": ["C–H 1.31 Å, order 0.50"], "forming": ["Cl–H 1.65 Å, order 0.44"], "charge_on_the_first_reactants_atoms_e": 0.4, "spin_on_them": 0.86, "structure_Å": "Rh 0.00 0.00 0.00; C -1.43 -1.94 2.25; H -1.37 -2.27 3.30; H -2.42 -1.51 2.08; H -1.31 -2.82 1.60; C -0.35 -0.94 1.95; C -0.45 0.49 2.07; H -1.35 1.04 2.37; C 0.83 1.07 1.78; H 1.07 2.13 1.79; C 1.70 0.01 1.42; H 2.74 0.11 1.12; C 0.99 -1.23 1.56; H 1.37 -2.23 1.33; C 0.20 0.96 -1.89; H 0.87 1.82 -2.01; C -1.13 1.12 -1.38; H -1.50 2.10 -1.08; C -1.83 -0.09 -1.12; H -2.78 0.00 -0.58; C -1.68 -1.26 -2.08; H -2.19 -1.05 -3.04; H -2.15 -2.16 -1.64; C -0.19 -1.52 -2.25; H 0.10 -2.43 -1.36; H 0.10 -2.21 -3.06; C 0.66 -0.36 -2.14; H 1.72 -0.48 -2.38; Cl 0.22 -3.84 -0.50"}], "lowest_complexes_found": [{"what": "the reactants' complex", "enthalpy_over_the_free_reactants_at_298_K_kJ_mol": {"ωB97M-V": -183.7, "PW6B95-D3(BJ)": -179.0, "PBE0-D3(BJ)": -179.6, "r²SCAN-D4": -189.9, "range": "10.9 kJ/mol, 6% of their mean size", "signs": "agree"}, "entropy_at_298_K_J_mol_K": -110.8, "parting": ["C–H 1.10 Å, order 0.91"], "forming": ["Cl–H 2.57 Å, order 0.03"], "other_bonds_between_the_two": ["Rh–Cl 2.32 Å, order 0.76"], "charge_on_the_first_reactants_atoms_e": 0.34, "spin_on_them": 0.94}]}], "rates": {"°C": [100, 200, 300, 400], "log10_rate_constant_cm3_per_molecule_and_s": {"ωB97M-V": [-9.4, -9.4, -9.3, -9.3], "PW6B95-D3(BJ)": [-9.4, -9.4, -9.3, -9.3], "PBE0-D3(BJ)": [-9.4, -9.4, -9.3, -9.3], "r²SCAN-D4": [-9.4, -9.4, -9.3, -9.3], "range": [0.0, 0.0, 0.0, 0.0]}, "ωB97M-V_log10_chance_per_collision": [0.0, 0.0, 0.0, 0.0], "ωB97M-V_limited_at_300_°C_by": "the reactants' meeting, so this is only a ceiling, and the need to line up can make the real rate far lower", "ωB97M-V_tunnelling_factor_at_the_highest_saddle": [1.0, 1.0, 1.0, 1.0]}, "doubts": ["Some of these results are doubtful; see the notes after them."], "notes_on_the_results": {"doubts": ["Its highest saddle lies below the free reactants in electronic energy, where transition-state theory overstates the rate. No barrier was sought on the way into the complex before it."]}, "run_times": ["search over shapes, conformers and spins, with the learned potential OrbMol-v2, 2 runs (27 to 28 atoms): 153 to 198 s each on 16 vCPUs (AMD EPYC, Intel Xeon).", "ωB97X-D3(BJ) relaxations and vibrations, and single points in four functionals, in PySCF, 2 runs (27 to 28 atoms): 5,480 to 13,975 s each on 8 vCPUs (AMD EPYC).", "ωB97X-D3(BJ) relaxations and vibrations, and single points in four functionals, in PySCF, 2 runs (1 to 2 atoms): 4 to 8 s each on 4 vCPUs (AMD EPYC).", "search over shapes, conformers and spins, with the learned potential OrbMol-v2 (2 atoms): 10 s on 4 vCPUs (AMD EPYC).", "search for a reaction's path, with the learned potential OrbMol-v2, 2 runs (29 atoms): 1,329 to 1,446 s each on 16 vCPUs (AMD EPYC).", "ωB97X-D3(BJ) saddle search and vibrations, and single points in four functionals, in PySCF (29 atoms): 5,304 s on 16 vCPUs (AMD EPYC).", "ωB97X-D3(BJ) relaxation of a complex, its vibrations, and single points in four functionals, in PySCF (29 atoms): 5,913 s on 16 vCPUs (AMD EPYC)."]}